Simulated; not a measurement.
{"formula": "Ti3Te5", "space_group": "P-1", "property": "Bader charges", "method": {"name": "r²SCAN+rVV10, with Bader's analysis of the density", "program": "our DFT code", "known_error": "In our tests on over 100 crystals, our DFT code's and VASP's mean charges of an element differed by 0.01 e in the median, and by about 0.3 e at most, in perchlorates, where our DFT code's match a calculation with all the electrons."}, "notes": ["Sites are numbered by element in the order of the structure's list, and are given only where an element's atoms differ by 0.05 e or more.", "A Bader charge is not an oxidation state: in a salt it's usually smaller, and in an alloy it also counts how the atoms share the space.", "Our own script averages the atoms' charges, and gives any maximum of the density on a bond between two like atoms of a non-metal or metalloid to those atoms.", "Electrons between the atoms, as in an electride, count as an atom's unless the density has a maximum there.", "The values leave out spin–orbit coupling.", "The remaining notes are on the crystal's structure and ground state.", "r²SCAN+rVV10 can give a metal moments that are too large, or that the real one lacks, and can choose the wrong order."], "structure": {"cell": {"a": 6.723, "b": 7.473, "c": 9.247, "alpha": 105.55, "beta": 111.11, "gamma": 90.36}, "sites": [["Ti", "1a", 0, 0, 0], ["Ti", "1e", 0.5, 0.5, 0], ["Ti", "2i", 0.0977, 0.7169, 0.2001], ["Ti", "2i", 0.3137, 0.1038, 0.6021], ["Te", "2i", 0.0204, 0.9329, 0.6958], ["Te", "2i", 0.1804, 0.4494, 0.6984], ["Te", "2i", 0.2217, 0.3536, 0.1123], ["Te", "2i", 0.3883, 0.8586, 0.0921], ["Te", "2i", 0.4137, 0.7433, 0.5018]], "relaxed_in": "r²SCAN+rVV10", "starting_structure": "a guess, made by putting other elements into another crystal's structure, and relaxing or resizing it with learned potentials"}, "values": {"mean_charges_e": {"Ti": 1.42, "Te": -0.85}, "charges_of_unlike_sites_e": {"Ti1": 1.35, "Ti2": 1.43, "Ti3": 1.43, "Ti4": 1.45, "Te1": -0.89, "Te2": -0.78, "Te3": -0.9, "Te4": -0.91, "Te5": -0.79}, "mean_basin_volumes_Å3": {"Ti": 11.3, "Te": 34.7}}, "ground_state": {"method": "r²SCAN+rVV10", "program": "our DFT code", "energy_above_hull_meV_per_atom": 9, "magnetic_order": "ferromagnetic"}, "run_times": {"this_property": ["Our DFT code, r²SCAN+rVV10 single point with Bader charges (16 atoms, 240 k-points, spin-polarised): 5.7 min on 16 vCPUs (Intel Xeon)."]}}